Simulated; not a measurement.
{"material": "amorphous Al₃₈Mg₃₂La₂₁Si₉ oxide", "family": "silicate, aluminate and oxynitride glasses", "design": {"Al": 38, "Mg": 32, "Sr": 0, "La": 21, "Y": 0, "Sc": 0, "Ta": 0, "Ti": 0, "nitrogen": 0}, "nominal_atomic_percent": {"Al": 15.93, "Mg": 13.42, "La": 8.8, "Si": 3.77, "O": 58.07}, "method": "One small cell of this glass, which a learned potential quenched from the melt. r²SCAN in the DFT code relaxed the atoms without spin, in a cell whose volume the potential had set, and HSE06 was run on the result. A gap lies between a cell's highest filled and lowest empty levels at Γ, so tail and defect states count. The formation energy is from the elements' crystals and O₂ and N₂ molecules, with no correction. The quench is many orders of magnitude faster than any real melt's, and the glass has no hydrogen or pores, so a deposited film may be denser or lighter. This composition may crystallise or unmix when it is really melted.", "check_against_measurements": "None of these values has been checked against measurements.", "atoms_in_the_cell": {"Al": 13, "La": 7, "Mg": 11, "O": 47, "Si": 3}, "shows_crystalline_order": false, "formation_energy_ev_per_atom": -3.169, "r2scan_gap_ev": 4.143, "hse06_gap_ev": 5.197, "relaxation": {"converged": true, "steps": 8, "energy_change_ev": -0.092, "largest_force_left_ev_per_angstrom": 0.034}, "structure_from_the_learned_potential": {"cubic_cell_side_angstrom": 10.185, "positions_angstrom": {"Al": [[1.48, 7.764, 2.765], [5.659, 7.605, 8.123], [9.226, 8.095, 4.994], [4.18, 9.697, 3.317], [5.896, 7.437, 4.993], [3.185, 5.523, 7.843], [7.17, 4.444, 5.676], [7.926, 5.617, 8.755], [0.463, 0.397, 5.621], [4.424, 0.013, 0.024], [1.701, 0.593, 2.813], [1.209, 10.178, 9.848], [7.246, 4.464, 1.412]], "La": [[6.27, 8.019, 1.382], [7.156, 0.797, 5.102], [0.376, 4.77, 6.011], [3.96, 10.029, 6.907], [6.436, 2.546, 8.347], [3.921, 3.109, 5.057], [8.121, 9.643, 8.83]], "Mg": [[2.679, 7.597, 10.063], [9.689, 3.984, 2.69], [9.354, 9.768, 2.335], [4.791, 5.31, 10.04], [0.883, 8.07, 7.42], [4.212, 2.481, 1.692], [9.513, 6.966, 0.856], [7.634, 5.971, 3.579], [4.307, 6.17, 2.734], [2.964, 2.589, 8.789], [1.032, 5.024, 9.677]], "O": [[3.6, 4.217, 2.58], [3.945, 2.126, 7.154], [0.348, 1.964, 6.427], [6.166, 5.686, 2.211], [1.285, 1.524, 8.944], [3.2, 1.464, 3.019], [8.414, 8.62, 0.951], [7.036, 1.093, 0.135], [10.075, 8.152, 3.445], [5.359, 9.01, 9.213], [3.113, 4.449, 9.291], [8.467, 2.998, 1.502], [2.024, 6.745, 8.35], [2.84, 4.774, 6.305], [1.185, 7.495, 1.08], [4.871, 9.89, 1.691], [6.543, 0.553, 7.298], [4.218, 6.87, 0.846], [4.274, 1.755, 10.003], [7.771, 4.609, 7.312], [0.381, 0.762, 3.916], [8.642, 5.546, 1.972], [5.415, 8.155, 6.486], [9.124, 9.656, 5.85], [4.777, 6.133, 8.23], [0.565, 3.804, 8.184], [4.881, 0.301, 4.75], [10.02, 7.017, 6.101], [6.28, 2.938, 5.665], [6.087, 5.687, 5.035], [1.115, 4.494, 1.427], [7.561, 7.804, 4.44], [7.706, 0.706, 2.705], [0.778, 0.348, 1.323], [2.852, 9.549, 9.699], [0.173, 9.184, 8.863], [8.552, 4.477, 4.548], [2.488, 9.165, 3.135], [6.115, 2.89, 1.927], [2.303, 6.269, 3.262], [9.47, 5.871, 9.448], [1.736, 9.57, 6.309], [1.211, 3.942, 3.897], [7.281, 7.256, 8.599], [6.764, 4.701, 9.877], [8.809, 1.845, 8.418], [4.926, 7.96, 3.598]], "Si": [[7.326, 1.806, 1.561], [0.118, 2.254, 8.028], [2.039, 4.719, 2.72]]}}, "structure_relaxed_by_dft": {"cubic_cell_side_angstrom": 10.185, "positions_angstrom": {"Al": [[1.468, 7.766, 2.763], [5.687, 7.618, 8.132], [9.225, 8.101, 4.988], [4.167, 9.683, 3.328], [5.908, 7.436, 5.009], [3.196, 5.508, 7.82], [7.158, 4.447, 5.703], [7.929, 5.614, 8.775], [0.467, 0.385, 5.614], [4.414, 10.181, 0.043], [1.701, 0.593, 2.795], [1.208, 10.147, 9.842], [7.24, 4.478, 1.427]], "La": [[6.314, 8.019, 1.409], [7.123, 0.775, 5.124], [0.368, 4.76, 5.992], [3.923, 10.012, 6.952], [6.429, 2.555, 8.34], [3.915, 3.074, 5.06], [8.132, 9.66, 8.856]], "Mg": [[2.679, 7.582, 10.065], [9.712, 3.999, 2.621], [9.362, 9.795, 2.33], [4.8, 5.336, 10.015], [0.869, 8.04, 7.423], [4.205, 2.488, 1.685], [9.528, 6.985, 0.835], [7.647, 5.951, 3.594], [4.305, 6.182, 2.722], [2.94, 2.579, 8.786], [1.035, 5.029, 9.642]], "O": [[3.604, 4.225, 2.588], [3.905, 2.1, 7.145], [0.383, 1.955, 6.418], [6.165, 5.685, 2.249], [1.304, 1.483, 8.924], [3.182, 1.48, 3.005], [8.431, 8.649, 0.945], [7.039, 1.112, 0.145], [10.071, 8.164, 3.441], [5.365, 9.019, 9.224], [3.175, 4.427, 9.268], [8.452, 3.02, 1.495], [2.006, 6.694, 8.358], [2.846, 4.757, 6.285], [1.184, 7.522, 1.074], [4.872, 9.887, 1.708], [6.506, 0.575, 7.317], [4.223, 6.871, 0.834], [4.257, 1.738, 10.002], [7.758, 4.611, 7.335], [0.393, 0.754, 3.907], [8.644, 5.572, 1.974], [5.475, 8.196, 6.498], [9.105, 9.669, 5.829], [4.77, 6.167, 8.204], [0.615, 3.784, 8.164], [4.817, 0.339, 4.768], [9.999, 7.007, 6.095], [6.275, 2.936, 5.701], [6.077, 5.687, 5.061], [1.149, 4.519, 1.388], [7.562, 7.803, 4.412], [7.717, 0.732, 2.719], [0.775, 0.359, 1.31], [2.854, 9.528, 9.685], [0.164, 9.155, 8.867], [8.536, 4.471, 4.578], [2.479, 9.169, 3.119], [6.102, 2.882, 1.939], [2.3, 6.274, 3.242], [9.478, 5.862, 9.447], [1.729, 9.545, 6.311], [1.189, 3.955, 3.858], [7.283, 7.259, 8.669], [6.749, 4.706, 9.894], [8.837, 1.831, 8.404], [4.915, 7.965, 3.636]], "Si": [[7.325, 1.819, 1.571], [0.151, 2.239, 8.019], [2.047, 4.724, 2.705]]}}, "run_times": ["a learned potential's quench at 7 K/ps in LAMMPS, 4 melts to a run, 4 runs (398 to 403 atoms): 3,916 to 4,003 s each on 4 vCPUs (AMD EPYC).", "a learned potential's quench of 6 small cells in LAMMPS (81 atoms): 186 s on 4 vCPUs (AMD EPYC).", "r²SCAN relaxation, 6 runs (79 to 81 atoms): 38 to 96 s each on 16 vCPUs (AMD EPYC).", "r²SCAN single point, 6 runs (79 to 81 atoms): 9 to 10 s each on 16 vCPUs (AMD EPYC).", "HSE06 single point, 6 runs (79 to 81 atoms): 20 to 23 s each on 16 vCPUs (AMD EPYC)."]}